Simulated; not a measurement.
{"property": "how strain changes a point defect's energies", "host": "fluorite-type CaF2", "formula": "CaF2", "defect": "a vacancy of Ca", "symbol": "v_Ca", "method": "Plane-wave PAW DFT, in a supercell of 120 sites with one k-point away from Γ, Gaussian smearing of 0.01 eV and no symmetry, at 0 K and without vibrations, dispersion or spin–orbit coupling. Each charge starts from its own lowest site, structure and spin, which a search of many sites, rebonded shapes and random moves had found in r²SCAN and HSE06, without strain and with an older build. HSE06 relaxed the atoms to 0.005 eV/Å without strain, and to 0.01 at each strain of the series. DD-r²SCAN, r²SCAN and HSEsol each moved the atoms again, without strain. Each method has its own lattice and elastic constants, and its cutoff's middle is 510 eV in HSE06, 570 eV in DD-r²SCAN, 570 eV in r²SCAN and 570 eV in HSEsol. DD-r²SCAN is a dielectric-dependent global hybrid on r²SCAN, whose 45.6% of exact exchange is the inverse of r²SCAN's optical permittivity. G₀W₀ gives only the slope of the host's gap, on r²SCAN's orbitals and lattice and among 4×4×4 k-points. Each relaxed cell was searched for lower electronic states, with an open shell's net spin held. A strained one starts from the unstrained structure and magnetic order, so another form may come lower under strain. Dipoles come from the stress less the perfect supercell's, averaged over the defect's own symmetry. Charged formation energies have Kumagai and Oba's correction, with r²SCAN's static permittivity and its slope in the strain. Their dipoles take the band edge's own slope, in place of the program's estimated offset.", "known_error": "Against measurements, and as a share of their mean size, HSE06 missed the volumes of 12 dopants in Si, Ge, GaAs and diamond by 20% on average, the pressure shifts of 16 levels in Si, Ge, GaAs and InP by 19%, and the traceless dipoles of 6 defects in Si and diamond by 26%, with every clear sign right. Most of those levels' shifts are largely the band's own. No other host was checked, and so no oxide or nitride.", "definitions": "Strain and stress are positive in tension. The conventional cell's a lies along x and its b in the plane of x and y, and tensors are listed as xx, yy, zz, yz, xz and xy. The elastic dipole is minus the formation energy's slope in the strain, with the atoms' chemical potentials fixed. The relaxation volume is that energy's slope in the pressure, where 1 Å³ is 6.24 meV/GPa. It's the crystal's change of volume at a fixed number of sites. An atom's listed neighbours are only its nearest, and may leave out bonds that are over about a tenth longer. So these volumes and the series leave out the new site that a vacancy's atom may take elsewhere, which its formation volume and enthalpy would include. A charged defect's values depend on where its electrons go, and have the Fermi level tied to the valence band's top unless they name the conduction band. Where a strain splits either edge, dipoles and slopes take its mean, while the series takes the highest valence state and the lowest conduction one. Under biaxial strain the crystal is a film on the named plane with a free face, and under uniaxial stress a bar along the named direction with free sides, both by linear elasticity. Slopes are for the printed orientation under each equivalent plane or direction. The series takes at each sign the one that lowers the energy most, as if the defect could turn. Each charge is oriented and turned by itself, so the difference of two charges' printed slopes needn't be a level's.", "notes": ["By the search it can also take the charge 0 and +1, at which it wasn't strained.", "All the methods share a supercell and k-point that needn't have the host's symmetry. Where an unpaired electron has nearly equal orbitals to choose from, that can pick one or turn the dipole.", "DD-r²SCAN has no value for the charge -1, since an atom moved 0.41 Å from HSE06's structure.", "In HSE06 the correction for the charge's images gives +6 Å³ of the relaxation volume of the charge -2, which is less sure for that."], "host_crystal": {"space_group": "Fm-3m", "a_b_c_Å": {"HSE06": [5.468, 5.468, 5.468], "DD-r²SCAN": [5.404, 5.404, 5.404], "r²SCAN": [5.438, 5.438, 5.438], "HSEsol": [5.399, 5.399, 5.399]}, "volume_per_atom_Å3": {"HSE06": 13.62, "DD-r²SCAN": 13.15, "r²SCAN": 13.4, "HSEsol": 13.12}, "bulk_modulus_GPa": {"HSE06": 83, "DD-r²SCAN": 95, "r²SCAN": 89, "HSEsol": 91}, "elastic_constants_in_HSE06_GPa": {"C11": 165, "C12": 43, "C44": 32}, "band_gap_eV": {"HSE06": 9.34, "DD-r²SCAN": 12.89, "r²SCAN": 8.03, "HSEsol": 9.43}, "gap_under_pressure_meV_per_GPa": {"HSE06": 76.0, "DD-r²SCAN": 70.9, "r²SCAN": 67.1, "HSEsol": 69.1, "G₀W₀": 65.9}, "dipole_to_add_per_unit_charge_for_the_conduction_band_in_HSE06_eV": [6.3, 6.3, 6.3, 0.0, 0.0, 0.0]}, "states": [{"charge": -1, "net_spin_μB": 1, "structure_in_HSE06": {"point_group_within_0.04_Å": "m", "in_words": "A site of Ca, which in the perfect crystal has 8 neighbours at a mean 2.37 Å, is empty, with 1 F at 2.00 Å, 1 F at 2.23 Å and 6 F at 2.63 to 2.67 Å from its middle. The host's other largest moves are F by 0.56 Å. The largest moments, in μB, are 0.53 on F and 0.44 on F.", "nearest_atoms_Å": ["F 1.30 0.82 1.28", "F 1.37 -1.13 1.35", "F -1.52 -1.51 -1.52", "F -1.51 1.52 -1.52", "F -1.52 1.52 1.53", "F 1.54 1.52 -1.53", "F 1.53 -1.53 -1.53", "F -1.53 -1.55 1.53"]}, "elastic_dipole_eV": {"HSE06": [7.5, 3.1, 7.5, -0.2, -0.2, -0.2], "r²SCAN": [7.0, 1.8, 7.0, 0.0, -0.2, 0.0], "HSEsol": [7.4, 2.6, 7.4, -0.1, -0.2, -0.1]}, "relaxation_volume_Å3": {"HSE06": 11.7, "r²SCAN": 9.4, "HSEsol": 10.2}, "relaxation_volume_with_the_Fermi_level_at_the_conduction_band_Å3": {"HSE06": -0.5, "r²SCAN": -1.3, "HSEsol": -0.9}, "slopes_of_the_formation_energy": {"meV_per_%_of_biaxial_strain": {"(0 0 1), (1 0 0)": {"HSE06": -67, "r²SCAN": -49, "HSEsol": -58}, "(0 1 0)": {"HSE06": -134, "r²SCAN": -130, "HSEsol": -134}}, "meV_per_%_of_strain_under_uniaxial_stress": {"[1 1 0], [0 1 1]": {"HSE06": -15, "r²SCAN": -12, "HSEsol": -14}, "[1 -1 0], [0 1 -1]": {"HSE06": -20, "r²SCAN": -13, "HSEsol": -17}, "[1 0 -1]": {"HSE06": -38, "r²SCAN": -37, "HSEsol": -39}, "[1 0 1]": {"HSE06": -32, "r²SCAN": -32, "HSEsol": -34}}}}, {"charge": -2, "net_spin_μB": 0, "structure_in_HSE06": {"point_group_within_0.1_Å": "m-3m", "in_words": "A site of Ca, which in the perfect crystal has 8 neighbours at a mean 2.37 Å, is empty, with 8 F at 2.62 to 2.64 Å from its middle.", "nearest_atoms_Å": ["F 1.51 1.51 1.51", "F -1.51 -1.51 -1.51", "F 1.52 1.51 -1.52", "F -1.52 -1.51 1.52", "F -1.52 1.52 -1.51", "F 1.52 -1.52 1.51", "F 1.53 -1.52 -1.52", "F -1.53 1.52 1.52"]}, "elastic_dipole_eV": {"HSE06": [9.7, 9.7, 9.7, 0.0, 0.0, 0.0], "DD-r²SCAN": [10.3, 10.3, 10.3, 0.0, 0.0, 0.0], "r²SCAN": [9.3, 9.3, 9.3, 0.0, 0.0, 0.0], "HSEsol": [9.8, 9.8, 9.8, 0.0, 0.0, 0.0]}, "relaxation_volume_Å3": {"HSE06": 18.7, "DD-r²SCAN": 17.4, "r²SCAN": 16.6, "HSEsol": 17.2}, "relaxation_volume_with_the_Fermi_level_at_the_conduction_band_Å3": {"HSE06": -5.7, "DD-r²SCAN": -5.3, "r²SCAN": -4.9, "HSEsol": -4.9}, "slopes_of_the_formation_energy": {"meV_per_%_of_biaxial_strain": {"(0 0 1), (0 1 0), (1 0 0)": {"HSE06": -144, "DD-r²SCAN": -147, "r²SCAN": -134, "HSEsol": -141}}, "meV_per_%_of_strain_under_uniaxial_stress": {"[1 1 0], [1 -1 0], [1 0 -1], [0 1 1], [1 0 1], [0 1 -1]": {"HSE06": -37, "DD-r²SCAN": -41, "r²SCAN": -35, "HSEsol": -38}}}}], "levels": [{"transition": "(-1/-2)", "above_the_valence_band_eV": {"HSE06": 1.81, "r²SCAN": 0.88, "HSEsol": 1.83}, "growth_of_its_distance_from_the_valence_band_meV_per_GPa": {"HSE06": 44, "r²SCAN": 45, "HSEsol": 44}, "growth_of_its_distance_from_the_conduction_band_meV_per_GPa": {"HSE06": 32, "r²SCAN": 22, "HSEsol": 25}}], "agreement_of_the_methods": "Each of the defect's volumes and slopes has 3 to 4 methods. Of the 14 that aren't close to zero, they agree on every sign, and their range is a median 14% of the largest size. They agree on the order of the charges' volumes.", "series_in_HSE06": {"hydrostatic_pressure": {"volume_change_%": [-1.5, 0.0, 1.5], "pressure_GPa": [1.3, 0.0, -1.21], "band_gap_eV": [9.437, 9.341, 9.246], "charge_-1": {"change_in_formation_energy_meV": [83, 0, -95], "mean_distance_from_an_empty_site_of_Ca_to_its_neighbours_Å": [2.483, 2.511, 2.54]}, "charge_-2": {"change_in_formation_energy_meV": [138, 0, -147], "mean_distance_from_an_empty_site_of_Ca_to_its_neighbours_Å": [2.599, 2.628, 2.658]}, "(-1/-2)_above_the_valence_band_eV": [1.865, 1.81, 1.758]}, "biaxial_strain_on_(0 0 1)_unless_another_is_named": {"strain_%": [-2.0, -1.0, 0.0, 1.0, 2.0], "stress_GPa": [-3.94, -1.91, 0.0, 1.8, 3.49], "volume_change_per_unit_strain": 1.48, "band_gap_eV": [9.45, 9.402, 9.341, 9.188, 9.03], "rise_of_the_valence_top_beyond_its_mean_slope_meV": [63, 29, 0, 56, 113], "charge_-1": {"plane": ["(0 0 1)", "(0 0 1)", null, "(0 1 0)", "(0 1 0)"], "change_in_formation_energy_meV": [14, 22, 0, -202, -429], "mean_distance_from_an_empty_site_of_Ca_to_its_neighbours_Å": [2.461, 2.486, 2.511, 2.545, 2.579]}, "charge_-2": {"change_in_formation_energy_meV": [120, 74, 0, -263, -546], "mean_distance_from_an_empty_site_of_Ca_to_its_neighbours_Å": [2.572, 2.6, 2.628, 2.658, 2.688]}, "(-1/-2)_above_the_valence_band_eV": [1.916, 1.862, 1.81, 1.749, 1.693]}, "uniaxial_stress_along_[1 1 0]_unless_another_is_named": {"strain_%": [-1.0, 0.0, 1.0], "stress_GPa": [-0.98, 0.0, 0.94], "volume_change_per_unit_strain": 0.38, "band_gap_eV": [9.358, 9.341, 9.302], "rise_of_the_valence_top_beyond_its_mean_slope_meV": [7, 0, 14], "charge_-1": {"direction": ["[1 1 0]", null, "[1 0 -1]"], "change_in_formation_energy_meV": [4, 0, -54], "mean_distance_from_an_empty_site_of_Ca_to_its_neighbours_Å": [2.505, 2.511, 2.517]}, "charge_-2": {"change_in_formation_energy_meV": [18, 0, -66], "mean_distance_from_an_empty_site_of_Ca_to_its_neighbours_Å": [2.621, 2.628, 2.635]}, "(-1/-2)_above_the_valence_band_eV": [1.824, 1.81, 1.798]}}, "run_times": ["HSE06 relaxation and search for lower states of the perfect supercell, in the DFT code (120 atoms): 22 s on one H200.", "HSE06 relaxation and search for lower states, in the DFT code, 2 runs (119 atoms): 29 to 35 s each on one H200.", "HSE06 relaxations and searches for lower states under strain of the perfect supercell, in the DFT code, 5 runs (120 atoms): 42 to 66 s each on one H200.", "HSE06 relaxations and searches for lower states under strain, in the DFT code, 2 runs (119 atoms): 122 to 177 s each on one H200.", "DD-r²SCAN relaxation and search for lower states of the perfect supercell, in the DFT code (120 atoms): 37 s on one H200.", "DD-r²SCAN relaxation and search for lower states, in the DFT code, 2 runs (119 atoms): 36 to 51 s each on one H200.", "r²SCAN relaxation and search for lower states of the perfect supercell, in the DFT code (120 atoms): 142 s on 8 vCPUs (AMD EPYC).", "r²SCAN relaxation and search for lower states, in the DFT code, 2 runs (119 atoms): 119 to 285 s each on 8 vCPUs (AMD EPYC).", "HSEsol relaxation and search for lower states of the perfect supercell, in the DFT code (120 atoms): 39 s on one H200.", "HSEsol relaxation and search for lower states, in the DFT code, 2 runs (119 atoms): 39 to 49 s each on one H200."]}